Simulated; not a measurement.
{"series": "Adsorption of the compounds MCl4 on α-cristobalite SiO₂(101) with 4.9 OCH₃ per nm²", "what_changes": "the central atom M", "about": "These values are gathered from the members' own records, and the series may have further members that aren't given here. A pair of members is compared in the methods that have both. The methods disagree on it if two put it in opposite orders, each by more than any stated margin, and it's otherwise too close to tell if one is within that margin. Signs are counted likewise. A percentage is null where the mean size is within the margin. Agreement between methods doesn't show that they're right.", "quantities": [{"quantity": "adsorption energy, in eV", "methods_and_checks": ["Plane-wave PAW DFT, with one adsorbate in a periodic slab's cell. A learned potential proposed the poses, r²SCAN+rVV10 relaxed the best, and the other functionals took its lowest structure, which they relaxed again on metals and left as it was elsewhere, so another form may be lower in them. Each value is for the lowest structure found in which the adsorbate stays whole, counted from the clean slab and the free adsorbate, and is negative for binding. A member that reacted in every start, or in effect in its lowest structure, is missing. Reactions weren't searched for and no barrier was calculated, so a member with no remark on a lower product may be only metastable too. Members can also differ in their cell, as each one's coverage shows, and unlike surfaces in their slab's thickness and in how fully they're ended."], "members": [{"member": "SiCl4", "note": "0.6 per nm²; no bond to the surface; the search also met a lower product of a reaction, at -1.21 eV in r²SCAN+rVV10; its class is unchecked against measurements; its own record has a doubt", "r²SCAN+rVV10": -0.39, "rev-vdW-DF2": -0.29, "RPBE-D3": -0.31, "HSE06-D3": -0.43, "ωB97M-V": -0.43}, {"member": "ZrCl4", "note": "0.6 per nm²; Zr bonded to the surface's O at 2.32 Å; its class is unchecked against measurements; its own record has a doubt", "r²SCAN+rVV10": -1.06, "rev-vdW-DF2": -0.75, "RPBE-D3": -0.56, "HSE06-D3": -1.06, "ωB97M-V": -1.21}, {"member": "HfCl4", "note": "0.6 per nm²; Hf bonded to the surface's O at 2.28 Å; its class is unchecked against measurements; its own record has a doubt", "r²SCAN+rVV10": -1.07, "rev-vdW-DF2": -0.74, "RPBE-D3": -0.54, "HSE06-D3": -1.06, "ωB97M-V": -1.22}], "agreement": {"margin": 0.05, "all methods": {"on_each_member's_sign": {"agree": 3, "disagree": 0}, "on_each_pair's_order": {"agree": 2, "disagree": 0, "too_close_to_tell": 1}}, "rev-vdW-DF2 against r²SCAN+rVV10": {"on_each_member's_sign": {"agree": 3, "disagree": 0}, "on_each_pair's_order": {"agree": 2, "disagree": 0, "too_close_to_tell": 1}, "mean_difference": 0.247, "mean_absolute_difference_as_percent_of_the_mean_size": 29.4, "mean_absolute_difference_in_changes_between_members_as_percent_of_their_mean_size": 33.8}, "RPBE-D3 against r²SCAN+rVV10": {"on_each_member's_sign": {"agree": 3, "disagree": 0}, "on_each_pair's_order": {"agree": 2, "disagree": 0, "too_close_to_tell": 1}, "mean_difference": 0.37, "mean_absolute_difference_as_percent_of_the_mean_size": 44.0, "mean_absolute_difference_in_changes_between_members_as_percent_of_their_mean_size": 66.2}, "HSE06-D3 against r²SCAN+rVV10": {"on_each_member's_sign": {"agree": 3, "disagree": 0}, "on_each_pair's_order": {"agree": 2, "disagree": 0, "too_close_to_tell": 1}, "mean_difference": -0.01, "mean_absolute_difference_as_percent_of_the_mean_size": 2.0, "mean_absolute_difference_in_changes_between_members_as_percent_of_their_mean_size": 7.4}, "ωB97M-V against r²SCAN+rVV10": {"on_each_member's_sign": {"agree": 3, "disagree": 0}, "on_each_pair's_order": {"agree": 2, "disagree": 0, "too_close_to_tell": 1}, "mean_difference": -0.113, "mean_absolute_difference_as_percent_of_the_mean_size": 13.5, "mean_absolute_difference_in_changes_between_members_as_percent_of_their_mean_size": 16.2}}}]}